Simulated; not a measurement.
{"title": "Diffusion of Ga through ε-TaN, as an interstitial", "series": ["Ga in conducting nitrides, between the sites", "Guests in ε-TaN, between the sites"], "method": "Plane-wave PAW DFT in our DFT code, in a neutral periodic cell of the ideal crystal, of fixed size, at 0 K, with no zero-point energy or spin–orbit coupling. The learned potential PET-OMat-S 1.0 proposed starting structures, and gives none of the values. r²SCAN relaxed them with quicker settings: a 2×2×2 k-mesh, a smearing of 0.2 eV, coarser grids, larger cores for a host's late metals, and plane waves that fade out around 390 eV. r²SCAN's energies are single points at those structures, on a 5×4×4 mesh (interpolated from a coarser one) with that cutoff at 510 eV and a search for lower electronic and magnetic states, and are extrapolated from a smearing of 0.1 eV to none. PBEsol, RPBE and optB86b-vdW gave single points on the coarse mesh, with spin only where r²SCAN has moments and with those structures stretched to each one's own lattice, and take r²SCAN's correction for the mesh. Tantalum has 13 valence electrons.", "search": "The potential found 13 forms and tried 78 paths between them. r²SCAN then made 23 relaxations, screened the saddles that could matter by single points, and made 19 climbing-image elastic bands, from bent starts. No saddle's vibrations were calculated. The search lets the guest push out a host atom that stays near, but adds no other defect to the ideal crystal. This is diffusion through the perfect lattice, while in a real film grain boundaries are often much faster.", "definitions": "The migration barrier is the highest saddle of the lowest path found on which the guest can travel without end, over the defect's lowest form. The highest saddle over the guest's own element is the solution energy plus the barrier. The guest comes from orthorhombic (α) Ga. A relaxation volume is by how much the defect would swell the crystal at a fixed shape (which the bulk modulus also assumes), and directions are on the conventional cell's three axes.", "known_errors": "Interstitials' barriers in compounds haven't been checked against measurements. In tests, a final mesh 1.6 times as dense moved 9 barriers by 0.01 eV on average (0.4% of their size, and 0.03 eV at most), and 21 vacancies' formation energies by 0.03 eV on average (1.4% of their size, and 0.13 eV at most). Cells of twice the size moved 14 barriers by 0.09 eV on average (3.0% of their size, and 0.39 eV at most), and 12 vacancies' formation energies by 0.07 eV on average (2.3% of their size, and 0.29 eV at most). VASP in our DFT code's place moved 7 barriers by 0.01 eV on average (0.3% of their size, and 0.02 eV at most), and 4 vacancies' formation energies by 0.01 eV on average (0.3% of their size, and 0.02 eV at most). The search can miss a lower path or form. Of 53 routes that a test searched again, twice as hard and with other potentials, 4 ended with a saddle or a resting form over 0.1 eV lower, and 2 with one that much higher, by up to 23% of the barrier. ", "host": {"name": "ε-TaN", "structure": "the hexagonal ε phase", "space_group": "P-62m (189)", "r²SCAN lattice constants, Å": [5.201, 5.201, 2.909], "r²SCAN bulk modulus, GPa": 324, "supercell": "270 sites, at least 14.55 Å from their images", "formation energy, eV per atom": {"r²SCAN": -1.35, "PBEsol": -1.34, "RPBE": -0.98, "optB86b-vdW": -1.34}, "r²SCAN mean Bader charges, e": {"Ta": 1.72, "N": -1.72}, "r²SCAN chemical potentials, in eV from the pure elements'": {"Ta-rich": {"Ta": 0.0, "N": -2.7}, "N-rich": {"Ta": -2.7, "N": 0.0}}}, "values": {"migration barrier, eV": {"r²SCAN": 3.15, "PBEsol": 2.92, "RPBE": 2.96, "optB86b-vdW": 2.99}, "solution energy, eV": {"r²SCAN": 7.95, "PBEsol": 7.73, "RPBE": 7.62, "optB86b-vdW": 7.66}, "highest saddle over the guest's own element, eV": {"r²SCAN": 11.09, "PBEsol": 10.65, "RPBE": 10.57, "optB86b-vdW": 10.65}, "directions": "That barrier is for travel along [0 0 1] or any equivalent.", "migration barrier in all three dimensions (an upper bound), eV": {"r²SCAN": 3.31, "PBEsol": 3.25, "RPBE": 3.06, "optB86b-vdW": 3.16}, "with the guest never resting on a host atom's site": {"lowest such form over the lowest of all, eV": {"r²SCAN": 1.87, "PBEsol": 1.76, "RPBE": 1.73, "optB86b-vdW": 1.75}, "migration barrier from that form, eV": {"r²SCAN": 1.28, "PBEsol": 1.16, "RPBE": 1.23, "optB86b-vdW": 1.24}}, "agreement": "r²SCAN, PBEsol, RPBE and optB86b-vdW put the migration barrier from 2.92 to 3.15 eV, a spread of 7% of r²SCAN's value."}, "rates": {"about": "Each is log₁₀ of a rate in s⁻¹, as ν exp(−E/kT) with that functional's energy. ν is 3.5 THz, the frequency in a sine-shaped well of the limiting hop's r²SCAN height, length and mass. That leaves out the entropy and the number of equivalent hops, which can add two or more decades, and an error of 0.1 eV is 0.75 decades at 400 °C.", "one interstitial's passages over the highest saddle": {"100 °C": {"r²SCAN": -30.0, "PBEsol": -26.9, "RPBE": -27.4, "optB86b-vdW": -27.8}, "400 °C": {"r²SCAN": -11.0, "PBEsol": -9.3, "RPBE": -9.6, "optB86b-vdW": -9.8}, "800 °C": {"r²SCAN": -2.2, "PBEsol": -1.2, "RPBE": -1.3, "optB86b-vdW": -1.5}}}, "the lowest form, in r²SCAN": {"form": "The guest is on a site of N, 0.15 Å from its centre. An atom of N lies off the sites, 1.99 Å from the guest.", "guest's nearest atoms' distances, Å": {"N": [1.99], "Ta": [2.33, 2.37, 2.39, 2.39, 2.4]}, "guest's Bader charge, e": -0.48, "guest's Bader volume, Å³": 13.3, "guest's moment, μB": 0.0, "relaxation volume, Å³": 19.0, "atoms around the guest (x y z from it, Å)": "N -0.26 -1.54 -1.24; Ta 1.20 -1.99 0.17; Ta -1.86 -0.14 -1.46; Ta 1.11 1.52 -1.48; Ta 1.10 1.46 1.55; Ta -1.79 -0.17 1.58; N -2.32 -1.66 0.12; N 2.64 1.15 0.06; N -0.01 0.23 -2.93; N -2.74 1.10 0.06; N 0.47 2.91 0.06; N -0.04 0.14 2.99; Ta -1.59 2.81 0.05; Ta 1.00 -1.59 -2.86"}, "the highest saddle, in r²SCAN": {"on a hop in which": "the guest moves 1.67 Å and an atom of Ta moves 1.24 Å", "guest's nearest atoms' distances, Å": {"N": [1.84, 2.05, 2.23], "Ta": [2.22]}, "guest's Bader charge, e": 0.32, "guest's Bader volume, Å³": 11.8, "guest's moment, μB": 0.0, "relaxation volume, Å³": 18.7, "atoms around the guest (x y z from it, Å)": "N -0.09 1.84 0.00; N -2.03 -0.26 0.00; Ta 1.99 -0.99 0.00; N 0.10 -2.22 0.00; Ta -1.57 1.35 1.51; Ta -1.57 1.35 -1.51; Ta -1.47 -1.81 1.48; Ta -1.47 -1.81 -1.48; Ta 1.20 -0.28 2.84; Ta 1.20 -0.28 -2.84; N 0.15 1.49 2.88; N 0.15 1.49 -2.88; Ta 1.18 2.76 1.46; Ta 1.18 2.76 -1.46"}, "path": {"about": "Energies here are r²SCAN's with the quicker settings, over form A, which is the lowest with the final ones. These hops can be repeated without end, and each round advances the guest by 2.91 Å along [0 0 1] on average.", "forms": {"A": {"energy, eV": 0.0, "form": "The guest is on a site of N, 0.15 Å from its centre. An atom of N lies off the sites, 1.99 Å from the guest."}, "B": {"energy, eV": 1.96, "form": "The guest lies off the sites, 1.15 Å from the nearest. Empty or shared site: Ta (1.1 Å from the guest). An atom of Ta (2.3 Å from the guest) lies off the sites, 2.04 Å from an atom of N."}, "C": {"energy, eV": 2.36, "form": "The guest lies off the sites, 1.75 Å from the nearest."}}, "hops": [{"from": "B", "to": "C", "in which": "the guest moves 1.24 Å", "top, eV": 2.65}, {"from": "C", "to": "B", "in which": "the guest moves 1.24 Å", "top, eV": 2.65}, {"from": "B", "to": "B", "in which": "the guest moves 1.67 Å and an atom of Ta moves 1.24 Å", "top, eV": 3.18}]}, "run_times": ["r²SCAN relaxation of the perfect supercell, in our DFT code (270 atoms): 568 s on 16 vCPUs (AMD EPYC).", "r²SCAN single points at the full cutoff, on the fine mesh with a search for lower electronic states, and on the coarse mesh, in our DFT code (270 atoms): 63 s on one H200.", "single points in PBEsol, RPBE, optB86b-vdW, in our DFT code (270 atoms): 1,193 s on 8 vCPUs (AMD EPYC).", "relaxations of a reference crystal or molecule in each functional, in our DFT code, 8 runs (1 to 8 atoms): 5 to 84 s each on 8 vCPUs (AMD EPYC, Intel Xeon).", "a search for forms and paths with the learned potential PET-OMat-S 1.0, which only proposes structures (271 atoms): 2,888 s on 8 vCPUs (AMD EPYC).", "a stretch of the search for the lowest path, which is many r²SCAN relaxations and elastic bands, in our DFT code (271 atoms): 2,084 s on one H100.", "r²SCAN single points at the full cutoff, on the fine mesh with a search for lower electronic states, and on the coarse mesh, in our DFT code, 5 runs (271 atoms): 76 to 171 s each on one H100.", "single points in PBEsol, RPBE, optB86b-vdW, in our DFT code (271 atoms): 107 s on one H100."]}